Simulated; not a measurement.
{"formula": "La4Te3S4", "space_group": "C2/m", "property": "band gap", "method": {"name": "HSE06, without phonons or spin–orbit coupling, but for the values that name the coupling", "program": "dft", "known_error": "In our tests on 150 semiconductors to which it gave 1 to 4 eV, HSE06 missed the measured gap by 0.3 eV on average, and was up to about 1 eV too narrow in ionic ones."}, "notes": ["HSE06's band edges were sought on its k-mesh, at points where the ground state's bands lie at or near their edges, and where its own levels pointed to a narrower gap. So a place that symmetry doesn't fix is usually taken from those bands, and is only rough.", "The change that spin–orbit coupling makes to the gap is from HSE06 made self-consistent with it.", "In our tests on 16 gaps under 4 eV, HSE06 with the coupling was 0.2 eV narrower than measured on average, and it can be 1 eV narrower in an ionic crystal.", "Coordinates of k are in the reciprocal axes of the conventional cell."], "structure": {"cell": {"a": 7.026, "b": 14.578, "c": 7.009, "beta": 100.59}, "sites": [["La", "8j", 0.2425, 0.3416, 0.7464], ["Te", "2a", 0, 0, 0], ["Te", "4i", 0.3696, 0, 0.6298], ["S", "4g", 0, 0.2759, 0], ["S", "4h", 0, 0.2184, 0.5]], "relaxed_in": "r²SCAN+rVV10", "starting_structure": "a guess, made by putting other elements into another crystal's structure, and relaxing or resizing it with learned potentials"}, "values": {"band_gap_eV": 2.43, "gap_type": "indirect", "valence_top_at": "zone-boundary point k = (0.5, 0.5, 0)", "conduction_bottom_at": "near k = (0.25, 1, −0.25)", "least_direct_gap_eV": 2.48, "least_direct_gap_at": "zone-boundary point k = (0, 0, 0.5)", "band_gap_with_spin_orbit_eV": 2.35, "least_direct_gap_with_spin_orbit_eV": 2.4}, "ground_state": {"method": "r²SCAN+rVV10", "program": "dft", "energy_above_hull_meV_per_atom": 28, "band_gap_eV": 1.98, "band_gap_with_spin_orbit_eV": 1.91, "magnetic_order": "none"}, "run_times": {"this_property": ["HSE06 single point with band energies, 2 runs (11 atoms): 18 s (12 k-points, bands at 3 k-points) and 32 s (32 k-points, bands at 4 k-points) on 16 vCPUs (AMD EPYC).", "HSE06+SOC single point with band energies (11 atoms, 12 k-points, bands at 3 k-points): 1.9 min on 16 vCPUs (AMD EPYC).", "Together these used 43 vCPU-minutes."]}}